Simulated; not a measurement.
{"material": "R-3m YOF(0001) on P4₂/mnm TiO₂(110)", "family": "junctions of semiconductors and insulators", "design": {"substrate": "TiO2", "film": "YOF", "fit": 1}, "method": "One abrupt interface between two stoichiometric slabs in vacuum, at 0 K, with the film strained to the substrate. Indices are on the axes of each space group's standard setting. Each crystal was relaxed beforehand in r²SCAN+rVV10 in VASP. The learned potential PET-MAD ranked its faces and endings, and with D3 chose the arrangement, and but for magnetic metals and some other magnets set the film's thinning and inner displacements and each slab's far face, which DFT holds as they are. r²SCAN+rVV10 in our DFT code (PAW, 480 eV, dipole correction) relaxed up to 6 Å on each side of the interface, and the same atoms of each slab alone, for up to three pairs of endings. The values are those of the pair with the highest work of separation less the cost of its two cuts, which is the potential's less what the bare slabs gain in DFT. Band edges are those of the unstrained bulk crystals in HSE06, plus any spin–orbit shift from r²SCAN in VASP, lined up by the atoms' potentials in each slab's middle, and followed to the interface along any field there.", "check_against_measurements": {"summary": "The valence offsets were compared with published measurements on 103 pairs, whatever face was measured, and the conduction offsets on 40, many of them derived from measured gaps. They were 0.91 and 0.93 eV off (root mean square). Half of the valence offsets were within 0.38 eV, but 19 missed by over 1 eV, and the worst by 3.9 eV. Sorted afterwards, those with a face that is said to be made neutral by a partly filled plane, or with a warning of a field, did no better than predicting no change, and those with a gap of over 6 eV were about 1.2 eV off. The work and the dipole are unchecked. About a fifth of the library was added after this comparison: most of its magnets, ordered alloys and semimetals, every crystal of over 24 atoms, and those with Pr, Nd or a noble gas.", "properties": {"valence offset": {"bar": "missed, with a mean error in a change of 0.92 eV, against a bar of 0.35 and 1.76 for predicting no change", "least_change_taken_as_resolved": "0.95 eV"}, "conduction offset": {"bar": "missed, with a mean error in a change of 0.70 eV, against a bar of 0.35 and 1.42 for predicting no change", "least_change_taken_as_resolved": "0.95 eV"}}}, "known_limit": "Our DFT code often warns that a k-mesh, which is shifted off Γ, lacks the crystal's symmetry. For 107 bulk crystals with that warning, the HSE06 gaps were within 0.1 eV of VASP's. Its effect on the slabs is untested.", "warnings": ["Nothing tests how far the two crystals would react in time, or whether this interface could be grown. Other faces, endings or oxygen contents can give very different values."], "caution": "Some of these results are doubtful; see the notes after them.", "substrate": {"formula": "TiO2", "space_group": "P4_2/mnm", "lattice_lengths_A": [4.587, 4.587, 2.957], "face": "(110)", "cells_in_the_ending": 1, "outer_planes_before_relaxing": "O, Ti₂O₂ at 1.3 Å, O at 2.5 Å", "on_the_relaxed_bare_face": "each element's outermost atom lies at a depth of 0.0 Å for O and 1.1 Å for Ti", "hse06_gap_eV": 3.37, "r2scan_rvv10_gap_without_spin_orbit_coupling_eV": 2.21, "spin_orbit_coupling_included": false, "bare_ionisation_energy_eV": 8.06, "bare_electron_affinity_eV": 4.69}, "film": {"formula": "YOF", "space_group": "R-3m", "lattice_lengths_A": [3.786, 3.786, 18.832], "face": "(0001)", "cells_in_the_ending": 1, "outer_planes_before_relaxing": "F, Y at 1.0 Å, O at 1.6 Å", "on_the_relaxed_bare_face": "each element's outermost atom lies at a depth of 0.0 Å for F, 1.0 Å for Y and 1.6 Å for O", "note": "The lattice lengths are the unstrained crystal's, and the bare levels the strained film's.", "hse06_gap_eV": 6.66, "r2scan_rvv10_gap_without_spin_orbit_coupling_eV": 5.47, "spin_orbit_coupling_included": true, "bare_ionisation_energy_eV": 7.5, "bare_electron_affinity_eV": 0.84}, "fit": "6 cells of YOF(0001) on 4 of TiO₂(110), with [10-10] along [1-10], in 76.7 Å² and 252 atoms; the film is strained by +4.2% and −1.1% in the plane and −1.2% along its normal", "values": {"valence_offset_eV": -0.35, "conduction_offset_eV": 2.94, "work_of_separation_J_per_m2": 0.73, "shortest_distance_across_A": 1.93, "interface_dipole_eV": -0.91, "alignment": "straddling (type I), with the lower conduction edge in TiO₂ and the higher valence edge in TiO₂"}, "standard_errors": {}, "definitions": {"valence_offset_eV": "The film's valence edge less the substrate's.", "conduction_offset_eV": "The film's conduction edge less the substrate's.", "work_of_separation_J_per_m2": "The energy to part the interface into two relaxed slabs, with the film still strained.", "shortest_distance_across_A": "The shortest distance between an atom of the substrate and one of the film.", "interface_dipole_eV": "How far joining raises the film's levels against the substrate's, from where a common vacuum level puts them."}, "search": ["the learned potential PET-MAD, with D3's dispersion, relaxed 32 placings, and has a work of separation of 0.80 J/m² for this one", "TiO₂ ends, before relaxing and in one cell of its face, in O, Ti₂O₂ at 1.3 Å, O at 2.5 Å", "YOF ends, before relaxing and in one cell of its face, in F, Y at 1.0 Å, O at 1.6 Å"], "other_endings": [], "bonding": "shortest distance across 1.93 Å (F–Ti, the film's atom first); contacts within 1.17 times their covalent radii and 0.7 Å of both atoms' shortest: F–Ti 2.6 per nm² at 1.93 Å, Y–O 5.2 per nm² at 2.47–2.87 Å", "structure": {"cell_A": [[0.0, 6.488, 0.0], [-11.83, 0.0, 0.0], [0.0, 0.0, 51.2]], "symbols": "O Ti Ti O O O O Ti Ti O O O O Ti Ti O O O O Ti Ti O O O O Ti Ti O O O O Ti Ti O O O O Ti Ti O O O O Ti Ti O O O O Ti Ti O O O O Ti Ti O O O O Ti Ti O O O O Ti Ti O O O O Ti Ti O O O O Ti Ti O O O O Ti Ti O O O O Ti Ti O O O O Ti Ti O O O O Ti Ti O O O O Ti Ti O O O O Ti Ti O O O O Ti Ti O O O O Ti Ti O O O O Ti Ti O O O O Ti Ti O O O F Y O O Y F F Y O O Y F F Y O O Y F F Y O O Y F F Y O O Y F F Y O O Y F F Y O O Y F F Y O O Y F F Y O O Y F F Y O O Y F F Y O O Y F F Y O O Y F F Y O O Y F F Y O O Y F F Y O O Y F F Y O O Y F F Y O O Y F F Y O O Y F", "substrate_atoms": 144, "positions_from_the_learned_potential_A": [[-8.86, 6.48, 6.85], [-8.87, 3.24, 8.31], [-7.38, 0.0, 7.92], [-7.39, 2.03, 7.98], [-7.39, 4.46, 7.99], [-8.87, 0.0, 9.39], [-8.87, 3.24, 10.11], [-8.86, 6.49, 11.24], [-7.39, 3.24, 11.46], [-7.39, 5.19, 11.35], [-7.39, 1.3, 11.35], [-8.87, 3.24, 12.64], [-8.87, 0.0, 13.34], [-8.87, 3.24, 14.61], [-7.39, 0.0, 14.61], [-7.39, 1.97, 14.61], [-7.39, 4.51, 14.61], [-8.87, 0.0, 15.88], [-8.87, 3.24, 16.59], [-8.87, 0.0, 17.86], [-7.39, 3.24, 17.86], [-7.39, 5.22, 17.86], [-7.39, 1.27, 17.86], [-8.87, 3.24, 19.13], [-8.87, 0.0, 19.83], [-8.88, 3.23, 21.19], [-7.34, 0.04, 21.02], [-7.4, 1.97, 21.09], [-7.4, 4.53, 21.14], [-8.9, 0.07, 22.34], [-8.91, 3.16, 23.1], [-8.86, 0.03, 24.11], [-7.35, 3.21, 24.46], [-7.47, 5.21, 24.28], [-7.39, 1.21, 24.47], [-8.82, 3.33, 25.63], [-5.9, 6.48, 6.85], [-5.91, 3.24, 8.31], [-4.42, 0.0, 7.92], [-4.43, 2.03, 7.98], [-4.43, 4.46, 7.99], [-5.91, 0.0, 9.39], [-5.91, 3.24, 10.11], [-5.9, 6.49, 11.24], [-4.44, 3.24, 11.46], [-4.44, 5.19, 11.35], [-4.44, 1.3, 11.35], [-5.91, 3.24, 12.64], [-5.91, 0.0, 13.34], [-5.91, 3.24, 14.61], [-4.44, 0.0, 14.61], [-4.44, 1.97, 14.61], [-4.44, 4.51, 14.61], [-5.91, 0.0, 15.88], [-5.91, 3.24, 16.59], [-5.91, 0.0, 17.86], [-4.44, 3.24, 17.86], [-4.44, 5.22, 17.86], [-4.44, 1.27, 17.86], [-5.91, 3.24, 19.13], [-5.91, 0.0, 19.83], [-5.93, 3.31, 21.16], [-4.44, 0.11, 21.14], [-4.44, 1.96, 21.09], [-4.44, 4.53, 21.13], [-5.93, 0.02, 22.37], [-5.93, 3.17, 23.06], [-5.91, 6.38, 24.3], [-4.42, 3.12, 24.43], [-4.43, 5.16, 24.22], [-4.43, 1.16, 24.45], [-5.88, 3.28, 25.61], [-2.95, 6.48, 6.85], [-2.95, 3.24, 8.31], [-1.46, 0.0, 7.92], [-1.47, 2.03, 7.98], [-1.47, 4.46, 7.99], [-2.96, 0.0, 9.39], [-2.96, 3.24, 10.11], [-2.95, 6.49, 11.24], [-1.48, 3.24, 11.46], [-1.48, 5.19, 11.35], [-1.48, 1.3, 11.35], [-2.96, 3.24, 12.64], [-2.96, 0.0, 13.34], [-2.96, 3.24, 14.61], [-1.48, 0.0, 14.61], [-1.48, 1.97, 14.61], [-1.48, 4.51, 14.61], [-2.96, 0.0, 15.88], [-2.96, 3.24, 16.59], [-2.96, 0.0, 17.86], [-1.48, 3.24, 17.86], [-1.48, 5.22, 17.86], [-1.48, 1.27, 17.86], [-2.96, 3.24, 19.13], [-2.96, 0.0, 19.83], [-2.95, 3.33, 21.16], [-1.54, 0.07, 21.02], [-1.47, 1.97, 21.09], [-1.47, 4.53, 21.14], [-2.94, 0.02, 22.36], [-2.95, 3.17, 23.06], [-2.95, 6.34, 24.3], [-1.48, 3.19, 24.46], [-1.4, 5.21, 24.27], [-1.48, 1.2, 24.48], [-2.98, 3.27, 25.61], [-11.82, 6.48, 6.85], [-11.83, 3.24, 8.31], [-10.33, 0.0, 7.92], [-10.35, 2.03, 7.98], [-10.34, 4.46, 7.99], [-11.83, 0.0, 9.39], [-11.83, 3.24, 10.11], [-11.82, 6.49, 11.24], [-10.35, 3.24, 11.46], [-10.35, 5.19, 11.35], [-10.35, 1.3, 11.35], [0.0, 3.24, 12.64], [0.0, 0.0, 13.34], [0.0, 3.24, 14.61], [-10.35, 0.0, 14.61], [-10.35, 1.97, 14.61], [-10.35, 4.51, 14.61], [0.0, 0.0, 15.88], [0.0, 3.24, 16.59], [0.0, 0.0, 17.86], [-10.35, 3.24, 17.86], [-10.35, 5.22, 17.86], [-10.35, 1.27, 17.86], [0.0, 3.24, 19.13], [0.0, 0.0, 19.83], [-11.82, 3.26, 21.19], [-10.35, 0.01, 20.96], [-10.35, 1.97, 21.07], [-10.35, 4.54, 21.14], [-11.8, 0.07, 22.34], [-11.8, 3.16, 23.1], [-11.82, 0.04, 24.11], [-10.33, 3.29, 24.52], [-10.35, 5.26, 24.41], [-10.35, 1.22, 24.61], [-0.04, 3.32, 25.63], [-2.47, 0.21, 44.35], [-0.5, 1.33, 43.31], [-0.5, 5.62, 42.76], [-0.5, 1.36, 41.08], [-10.36, 2.41, 40.53], [-2.47, 0.27, 39.49], [-2.47, 2.45, 38.14], [-2.47, 0.29, 37.11], [-0.5, 1.35, 36.57], [-2.47, 0.3, 34.85], [-0.5, 1.35, 34.31], [-0.5, 5.68, 33.29], [-0.47, 1.37, 31.92], [-10.36, 2.49, 30.93], [-2.5, 0.41, 30.34], [-2.43, 2.72, 28.59], [-2.47, 0.5, 28.13], [-0.46, 1.31, 27.25], [-6.41, 0.21, 44.35], [-4.44, 1.33, 43.31], [-4.44, 5.62, 42.76], [-4.44, 1.36, 41.08], [-2.47, 2.41, 40.53], [-6.41, 0.27, 39.49], [-6.41, 2.45, 38.14], [-6.41, 0.29, 37.11], [-4.44, 1.35, 36.57], [-6.41, 0.3, 34.85], [-4.44, 1.35, 34.31], [-4.44, 5.68, 33.29], [-4.44, 1.43, 31.94], [-2.47, 2.56, 30.88], [-6.38, 0.41, 30.34], [-6.45, 2.72, 28.59], [-6.4, 0.5, 28.12], [-4.44, 1.46, 27.34], [-4.44, 3.45, 44.35], [-2.47, 4.57, 43.31], [-2.47, 2.38, 42.76], [-2.47, 4.6, 41.08], [-0.5, 5.65, 40.53], [-4.44, 3.51, 39.49], [-4.44, 5.7, 38.14], [-4.44, 3.53, 37.11], [-2.47, 4.59, 36.57], [-4.44, 3.54, 34.85], [-2.47, 4.6, 34.31], [-2.47, 2.43, 33.29], [-2.47, 4.7, 31.89], [-0.52, 5.72, 30.86], [-4.44, 3.55, 30.33], [-4.44, 5.71, 28.62], [-4.44, 3.58, 28.02], [-2.87, 5.99, 26.21], [-10.35, 0.21, 44.35], [-8.38, 1.33, 43.31], [-8.38, 5.62, 42.76], [-8.38, 1.36, 41.08], [-6.41, 2.41, 40.53], [-10.35, 0.27, 39.49], [-10.35, 2.45, 38.14], [-10.35, 0.29, 37.11], [-8.38, 1.35, 36.57], [-10.35, 0.3, 34.85], [-8.38, 1.35, 34.31], [-8.38, 5.68, 33.29], [-8.41, 1.37, 31.92], [-6.41, 2.56, 30.88], [-10.35, 0.26, 30.29], [-10.35, 2.51, 28.68], [-10.35, 0.33, 28.13], [-8.42, 1.31, 27.25], [-8.38, 3.45, 44.35], [-6.41, 4.57, 43.31], [-6.41, 2.38, 42.76], [-6.41, 4.6, 41.08], [-4.44, 5.65, 40.53], [-8.38, 3.51, 39.49], [-8.38, 5.7, 38.14], [-8.38, 3.53, 37.11], [-6.41, 4.59, 36.57], [-8.38, 3.54, 34.85], [-6.41, 4.6, 34.31], [-6.41, 2.43, 33.29], [-6.41, 4.7, 31.89], [-4.44, 5.77, 30.85], [-8.42, 3.53, 30.38], [-8.22, 5.67, 28.63], [-8.49, 3.53, 28.04], [-6.0, 6.01, 26.2], [-0.49, 3.45, 44.35], [-10.36, 4.57, 43.31], [-10.35, 2.38, 42.76], [-10.35, 4.6, 41.08], [-8.39, 5.65, 40.53], [-0.5, 3.51, 39.49], [-0.5, 5.7, 38.14], [-0.5, 3.53, 37.11], [-10.35, 4.59, 36.57], [-0.5, 3.54, 34.85], [-10.35, 4.6, 34.31], [-10.35, 2.43, 33.29], [-10.35, 4.66, 31.93], [-8.36, 5.72, 30.86], [-0.46, 3.53, 30.38], [-0.66, 5.66, 28.63], [-0.38, 3.54, 28.04], [-10.35, 4.78, 27.28]], "relaxed_positions_A": [[-8.86, 6.48, 6.85], [-8.87, 3.24, 8.31], [-7.38, 0.0, 7.92], [-7.39, 2.03, 7.98], [-7.39, 4.46, 7.99], [-8.87, 0.0, 9.39], [-8.87, 3.24, 10.11], [-8.86, 6.49, 11.24], [-7.39, 3.24, 11.46], [-7.39, 5.19, 11.35], [-7.39, 1.3, 11.35], [-8.87, 3.24, 12.64], [-8.87, 0.0, 13.34], [-8.87, 3.24, 14.61], [-7.39, 0.0, 14.61], [-7.39, 1.97, 14.61], [-7.39, 4.51, 14.61], [-8.87, 0.0, 15.88], [-8.87, 3.24, 16.59], [-8.87, 0.0, 17.86], [-7.39, 3.24, 17.86], [-7.39, 5.22, 17.86], [-7.39, 1.27, 17.86], [-8.87, 3.24, 19.13], [-8.87, 0.0, 19.83], [-8.88, 3.22, 21.2], [-7.35, -0.05, 21.04], [-7.4, 1.96, 21.09], [-7.41, 4.53, 21.13], [-8.9, 0.08, 22.35], [-8.9, 3.17, 23.09], [-8.88, 0.05, 24.14], [-7.4, 3.21, 24.46], [-7.48, 5.22, 24.29], [-7.39, 1.22, 24.48], [-8.83, 3.33, 25.64], [-5.9, 6.48, 6.85], [-5.91, 3.24, 8.31], [-4.42, 0.0, 7.92], [-4.43, 2.03, 7.98], [-4.43, 4.46, 7.99], [-5.91, 0.0, 9.39], [-5.91, 3.24, 10.11], [-5.9, 6.49, 11.24], [-4.44, 3.24, 11.46], [-4.44, 5.19, 11.35], [-4.44, 1.3, 11.35], [-5.91, 3.24, 12.64], [-5.91, 0.0, 13.34], [-5.91, 3.24, 14.61], [-4.44, 0.0, 14.61], [-4.44, 1.97, 14.61], [-4.44, 4.51, 14.61], [-5.91, 0.0, 15.88], [-5.91, 3.24, 16.59], [-5.91, 0.0, 17.86], [-4.44, 3.24, 17.86], [-4.44, 5.22, 17.86], [-4.44, 1.27, 17.86], [-5.91, 3.24, 19.13], [-5.91, 0.0, 19.83], [-5.92, 3.18, 21.16], [-4.44, -0.08, 21.13], [-4.43, 1.96, 21.1], [-4.44, 4.53, 21.12], [-5.93, 0.01, 22.37], [-5.92, 3.18, 23.06], [-5.93, 6.36, 24.31], [-4.46, 3.15, 24.44], [-4.44, 5.18, 24.24], [-4.44, 1.18, 24.45], [-5.9, 3.29, 25.62], [-2.95, 6.48, 6.85], [-2.95, 3.24, 8.31], [-1.46, 0.0, 7.92], [-1.47, 2.03, 7.98], [-1.47, 4.46, 7.99], [-2.96, 0.0, 9.39], [-2.96, 3.24, 10.11], [-2.95, 6.49, 11.24], [-1.48, 3.24, 11.46], [-1.48, 5.19, 11.35], [-1.48, 1.3, 11.35], [-2.96, 3.24, 12.64], [-2.96, 0.0, 13.34], [-2.96, 3.24, 14.61], [-1.48, 0.0, 14.61], [-1.48, 1.97, 14.61], [-1.48, 4.51, 14.61], [-2.96, 0.0, 15.88], [-2.96, 3.24, 16.59], [-2.96, 0.0, 17.86], [-1.48, 3.24, 17.86], [-1.48, 5.22, 17.86], [-1.48, 1.27, 17.86], [-2.96, 3.24, 19.13], [-2.96, 0.0, 19.83], [-2.95, 3.18, 21.16], [-1.52, -0.05, 21.04], [-1.47, 1.97, 21.09], [-1.46, 4.53, 21.13], [-2.94, 0.01, 22.37], [-2.94, 3.19, 23.06], [-2.97, 6.4, 24.31], [-1.52, 3.22, 24.47], [-1.4, 5.22, 24.29], [-1.49, 1.23, 24.47], [-2.99, 3.29, 25.62], [-11.82, 6.48, 6.85], [-11.83, 3.24, 8.31], [-10.33, 0.0, 7.92], [-10.35, 2.03, 7.98], [-10.34, 4.46, 7.99], [-11.83, 0.0, 9.39], [-11.83, 3.24, 10.11], [-11.82, 6.49, 11.24], [-10.35, 3.24, 11.46], [-10.35, 5.19, 11.35], [-10.35, 1.3, 11.35], [0.0, 3.24, 12.64], [0.0, 0.0, 13.34], [0.0, 3.24, 14.61], [-10.35, 0.0, 14.61], [-10.35, 1.97, 14.61], [-10.35, 4.51, 14.61], [0.0, 0.0, 15.88], [0.0, 3.24, 16.59], [0.0, 0.0, 17.86], [-10.35, 3.24, 17.86], [-10.35, 5.22, 17.86], [-10.35, 1.27, 17.86], [0.0, 3.24, 19.13], [0.0, 0.0, 19.83], [-11.82, 3.22, 21.2], [-10.35, -0.02, 20.98], [-10.35, 1.97, 21.07], [-10.35, 4.54, 21.13], [-11.81, 0.07, 22.35], [-11.79, 3.18, 23.1], [-11.85, 0.04, 24.14], [-10.38, 3.29, 24.53], [-10.35, 5.27, 24.43], [-10.35, 1.23, 24.62], [-0.05, 3.33, 25.64], [-2.46, 0.19, 44.33], [-0.5, 1.32, 43.3], [-0.5, 5.61, 42.75], [-0.5, 1.35, 41.06], [-10.36, 2.4, 40.52], [-2.47, 0.26, 39.48], [-2.47, 2.44, 38.12], [-2.47, 0.28, 37.1], [-0.5, 1.33, 36.56], [-2.47, 0.28, 34.84], [-0.5, 1.34, 34.3], [-0.5, 5.67, 33.28], [-0.47, 1.36, 31.92], [-10.35, 2.47, 30.94], [-2.5, 0.39, 30.36], [-2.43, 2.7, 28.61], [-2.48, 0.48, 28.15], [-0.46, 1.28, 27.25], [-6.41, 0.19, 44.33], [-4.44, 1.32, 43.3], [-4.44, 5.61, 42.75], [-4.44, 1.35, 41.06], [-2.47, 2.4, 40.52], [-6.41, 0.26, 39.48], [-6.41, 2.44, 38.12], [-6.41, 0.28, 37.1], [-4.44, 1.33, 36.56], [-6.41, 0.28, 34.84], [-4.44, 1.34, 34.3], [-4.44, 5.67, 33.28], [-4.44, 1.41, 31.94], [-2.46, 2.54, 30.9], [-6.38, 0.39, 30.36], [-6.45, 2.7, 28.61], [-6.4, 0.48, 28.15], [-4.44, 1.46, 27.36], [-4.44, 3.44, 44.33], [-2.47, 4.56, 43.3], [-2.47, 2.37, 42.75], [-2.47, 4.59, 41.06], [-0.5, 5.64, 40.52], [-4.44, 3.5, 39.48], [-4.44, 5.69, 38.12], [-4.44, 3.52, 37.1], [-2.47, 4.58, 36.56], [-4.44, 3.53, 34.84], [-2.47, 4.59, 34.3], [-2.47, 2.42, 33.28], [-2.47, 4.67, 31.9], [-0.52, 5.7, 30.87], [-4.44, 3.53, 30.35], [-4.44, 5.7, 28.64], [-4.44, 3.56, 28.07], [-2.88, 6.03, 26.2], [-10.35, 0.19, 44.33], [-8.38, 1.32, 43.3], [-8.38, 5.61, 42.75], [-8.38, 1.35, 41.06], [-6.41, 2.4, 40.52], [-10.35, 0.26, 39.48], [-10.35, 2.44, 38.12], [-10.35, 0.28, 37.1], [-8.38, 1.33, 36.56], [-10.35, 0.28, 34.84], [-8.38, 1.34, 34.3], [-8.38, 5.67, 33.28], [-8.4, 1.36, 31.92], [-6.42, 2.54, 30.9], [-10.35, 0.24, 30.31], [-10.35, 2.49, 28.69], [-10.35, 0.31, 28.15], [-8.42, 1.28, 27.25], [-8.38, 3.44, 44.33], [-6.41, 4.56, 43.3], [-6.41, 2.37, 42.75], [-6.41, 4.59, 41.06], [-4.44, 5.64, 40.52], [-8.38, 3.5, 39.48], [-8.38, 5.69, 38.12], [-8.38, 3.52, 37.1], [-6.41, 4.58, 36.56], [-8.38, 3.53, 34.84], [-6.41, 4.59, 34.3], [-6.41, 2.42, 33.28], [-6.41, 4.67, 31.9], [-4.44, 5.75, 30.87], [-8.42, 3.52, 30.39], [-8.22, 5.66, 28.65], [-8.5, 3.52, 28.07], [-6.0, 6.03, 26.2], [-0.49, 3.44, 44.33], [-10.35, 4.56, 43.3], [-10.35, 2.37, 42.75], [-10.35, 4.59, 41.06], [-8.38, 5.64, 40.52], [-0.5, 3.5, 39.48], [-0.5, 5.69, 38.12], [-0.5, 3.52, 37.1], [-10.35, 4.58, 36.56], [-0.5, 3.53, 34.84], [-10.35, 4.59, 34.3], [-10.35, 2.42, 33.28], [-10.35, 4.64, 31.93], [-8.35, 5.7, 30.87], [-0.46, 3.52, 30.39], [-0.66, 5.66, 28.65], [-0.38, 3.52, 28.08], [-10.35, 4.76, 27.29]], "largest_force_eV_per_A": 0.058}, "notes_on_the_results": {"warnings": ["The joined cell has rearranged, moving an atom of F in YOF by 1.7 Å, and another search could end elsewhere.", "The crystals have begun to react or mix, and the values include that. These atoms have lost at least half of their shortest bonds to their own crystal, and are bonded to the other: 2 F of YOF (from Y to Ti)."]}, "run_times": ["structure search with the learned potential PET-MAD and D3 (252 atoms): 677 s on 16 vCPUs (AMD EPYC).", "r²SCAN+rVV10 potentials and edges of a bulk crystal in our DFT code, 2 runs (6 atoms): 4 to 11 s each on 16 vCPUs (AMD EPYC).", "HSE06 band edges of a bulk crystal in our DFT code, 2 runs (6 atoms): 6 to 9 s each on 16 vCPUs (AMD EPYC).", "r²SCAN+rVV10 relaxation of a slab in our DFT code, 3 runs (108 to 252 atoms): 59 to 770 s each on 16 vCPUs (AMD EPYC).", "r²SCAN+rVV10 single point of a slab in our DFT code, 3 runs (108 to 252 atoms): 42 to 263 s each on 16 vCPUs (AMD EPYC, Intel Xeon)."]}